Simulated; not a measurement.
{"formula": "Ca4MgAg", "space_group": "F-43m", "property": "Bader charges", "method": {"name": "r²SCAN, with Bader's analysis of the density", "program": "our DFT code", "known_error": "In our tests on over 100 crystals, our DFT code's and VASP's mean charges of an element differed by 0.01 e in the median, and by about 0.3 e at most, in perchlorates, where our DFT code's match a calculation with all the electrons."}, "notes": ["Sites are numbered by element in the order of the structure's list, and are given only where an element's atoms differ by 0.05 e or more.", "A Bader charge is not an oxidation state: in a salt it's usually smaller, and in an alloy it also counts how the atoms share the space.", "Our own script averages the atoms' charges, and gives any maximum of the density on a bond between two like atoms of a non-metal or metalloid to those atoms.", "Electrons between the atoms, as in an electride, count as an atom's unless the density has a maximum there."], "caution": "The crystal's structure or ground state is in some doubt; see the notes after the results.", "values": {"mean_charges_e": {"Ca": 1.11, "Mg": -1.8, "Ag": -2.65}, "charges_of_unlike_sites_e": {"Ca1": 1.24, "Ca2": 0.96, "Ca3": 1.17}, "mean_basin_volumes_Å3": {"Ca": 21.5, "Mg": 56.5, "Ag": 58.9}}, "structure": {"cell": {"a": 14.765}, "sites": [["Ca", "16e", 0.1009, 0.1009, 0.1009], ["Ca", "24f", 0.3112, 0, 0], ["Ca", "24g", 0.555, 0.25, 0.25], ["Mg", "16e", 0.3275, 0.3275, 0.3275], ["Ag", "16e", 0.892, 0.892, 0.892]], "relaxed_in": "r²SCAN", "starting_structure": "a guess, made by putting other elements into another crystal's structure, and relaxing or resizing it with learned potentials"}, "ground_state": {"method": "r²SCAN", "program": "our DFT code", "energy_above_hull_meV_per_atom": 0, "magnetic_order": "none"}, "notes_on_the_results": {"notes": ["The remaining notes are on the crystal's structure and ground state.", "Learned potentials relaxed some other structures of this formula and put them higher, and DFT didn't calculate them, so one may still be lower."]}, "run_times": {"this_property": ["Our DFT code, r²SCAN single point with Bader charges (24 atoms, 5×5×5 k-mesh): 21 s on 16 vCPUs (Intel Xeon)."]}}